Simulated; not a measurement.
{"title": "Ordered monolayers of R–NH₂ (R = phenyl) on bare rutile GeO₂(110)", "method": "Plane-wave PAW DFT in VASP 6.6.1, at 0 K with no vibrations. rev-vdW-DF2 relaxed the structures, and r²SCAN+rVV10, optB88-vdW and BEEF-vdW are single points on those. The three vdW-DFs use VASP's recommended PAW datasets at 500 eV, and r²SCAN+rVV10 harder ones at 600 eV. The single points have real-space projectors, a dipole correction and on a metal a finer mesh of k-points than the relaxations. Smearing is Gaussian, of 0.15 eV on a metal and otherwise 0.03, and energies are extrapolated to none. At each density, rigid molecules with extended chains were packed from random starts, the learned potential PET-MAD-S with D3 relaxed and varied the best of those, and DFT relaxed the lowest few. The free molecule is the lowest of up to four conformers, with its chain extended. A second search on the potential began from the lowest arrangements of the heads and their protons that it had found with ethyl tails.", "known_errors": "This kind of calculation missed our marks against measured monolayers, each of which was compared at its measured density, or else at the one with the lowest energy per molecule. For 33 layers the change of work function was off by 0.5 to 0.6 eV (69 to 87%, by the functional), mostly too negative, which is about as poor as guessing one value. Only 8 of those were measured from a clean face, and there rev-vdW-DF2 was off by 0.4 eV (56%). The tilts of 22 were off by 23° (109%), mostly too large. The thicknesses of 13 were off by 18%, and the densities of 18 by 19%, both mostly too small. The energies are unchecked. A second, harder search of 55 random layers found a packing over 0.1 eV lower for 3 of them, by up to 0.3 eV (16%). It moved their changes of work function, which depend strongly on the packing, by about 0.14 eV (12%) on average, and by up to 1.6 eV. Finer k-points moved 16 layers' energies by at most 0.02 eV (0.3% on average). The layer is a perfect crystal with at most three molecules in its cell, on a flat face. So small a cell can space the heads unevenly, which overstates a layer's crowding. A real layer has disordered chains, domains and pinholes, and may rebuild the face, as thiolates do on Cu, Ag and Au by binding adatoms. The search started from the stated form of the head, with acidic protons free to move, so another form may be lower. No barrier to forming the layer, or to its falling apart, was calculated. The energies leave out the entropy that a gas loses on binding, and any solvent, so they don't by themselves say which density forms. ", "face": {"name": "bare rutile GeO₂(110)", "made": "The slab was cut from the bulk crystal, with 4 trilayers, of which the lowest 2 are held. Its back is bare and relaxed. It keeps the lattice constants of r²SCAN+rVV10, and was relaxed again in each layer's own cell.", "caveat": "Binding on this face changes with the number of layers. On the bare slab, split water is bound about 0.1 eV (7%) more weakly than with five or six."}, "molecule": {"formula": "C₆H₇N", "smiles": "Nc1ccccc1", "R": "phenyl"}, "equation": "R–NH₂ → RNH₂*", "notation": "* marks what is on the face, and a negative energy is downhill from the clean face and the gas. A tilt is from the face's normal, and the thickness runs from the clean face's highest atom to each molecule's highest, both other than H, and is averaged over the cell's molecules. The change of work function is that of the vacuum level over the face, against that under the slab. It leaves out band bending.", "layers": [{"molecules_per_nm²": 4.2, "area_per_molecule_Å²": 23.8, "molecules_in_the_cell": 3, "k_points": "2×3", "energy_of_the_equation_per_molecule_eV": {"rev-vdW-DF2": -1.49, "r²SCAN+rVV10": -1.66, "optB88-vdW": -1.69, "BEEF-vdW": -1.04}, "energy_per_area_in_rev-vdW-DF2_eV_per_nm²": -6.3, "change_of_work_function_eV": {"rev-vdW-DF2": -2.42, "r²SCAN+rVV10": -2.47, "optB88-vdW": -2.44, "BEEF-vdW": -2.41}, "tilt_of_each_tail_degrees": [46, 47, 23], "thickness_Å": 4.5, "each_molecule's_bonds_to_the_face_Å": ["N–Ge 2.08", "none", "N–Ge 2.14"], "packings_relaxed_with_the_potential": 234, "DFT's_other_packings_above_it_eV_per_molecule": [0.02, 0.03, 0.04], "notes_on_the_results": {"doubts": ["Not every molecule has a bond to the face, going by distances."]}}, {"molecules_per_nm²": 3.74, "area_per_molecule_Å²": 26.8, "molecules_in_the_cell": 2, "k_points": "2×3", "energy_of_the_equation_per_molecule_eV": {"rev-vdW-DF2": -1.61, "r²SCAN+rVV10": -1.83, "optB88-vdW": -1.82, "BEEF-vdW": -1.12}, "energy_per_area_in_rev-vdW-DF2_eV_per_nm²": -6.0, "change_of_work_function_eV": {"rev-vdW-DF2": -2.84, "r²SCAN+rVV10": -2.89, "optB88-vdW": -2.86, "BEEF-vdW": -2.84}, "tilt_of_each_tail_degrees": [34, 46], "thickness_Å": 4.0, "each_molecule's_bonds_to_the_face_Å": ["none", "N–Ge 2.10"], "packings_relaxed_with_the_potential": 236, "DFT's_other_packings_above_it_eV_per_molecule": [0.04, 0.15], "notes_on_the_results": {"doubts": ["Not every molecule has a bond to the face, going by distances."]}}, {"molecules_per_nm²": 2.8, "area_per_molecule_Å²": 35.7, "molecules_in_the_cell": 1, "k_points": "3×3", "energy_of_the_equation_per_molecule_eV": {"rev-vdW-DF2": -1.92, "r²SCAN+rVV10": -2.14, "optB88-vdW": -2.12, "BEEF-vdW": -1.43}, "energy_per_area_in_rev-vdW-DF2_eV_per_nm²": -5.4, "change_of_work_function_eV": {"rev-vdW-DF2": -2.31, "r²SCAN+rVV10": -2.35, "optB88-vdW": -2.33, "BEEF-vdW": -2.32}, "tilt_of_each_tail_degrees": [55], "thickness_Å": 3.3, "each_molecule's_bonds_to_the_face_Å": ["N–Ge 2.13"], "packings_relaxed_with_the_potential": 207, "DFT's_other_packings_above_it_eV_per_molecule": [0.02, 0.02]}], "between_the_densities": {"molecules_per_nm²_with_the_lowest_energy_per_molecule": {"rev-vdW-DF2": 2.8, "r²SCAN+rVV10": 2.8, "optB88-vdW": 2.8, "BEEF-vdW": 2.8}, "one_density_is_within_0.05_eV_of_the_lowest_in_every_method": true, "energy_of_each_added_molecule_eV": {"from 2.80 to 3.74 per nm²": {"rev-vdW-DF2": -0.7, "r²SCAN+rVV10": -0.9, "optB88-vdW": -0.9, "BEEF-vdW": -0.2}, "from 3.74 to 4.20 per nm²": {"rev-vdW-DF2": -0.5, "r²SCAN+rVV10": -0.4, "optB88-vdW": -0.7, "BEEF-vdW": -0.4}}, "note": "An added molecule's energy is a small difference between two layers, which magnifies their errors several times."}, "structure_of_one_layer": {"molecules_per_nm²": 2.8, "cell_Å": [[-5.968, 3.361, 0.0], [-4.651, -3.361, 0.0], [0.0, 0.0, 36.0]], "atoms_Å": ["O -4.15 0.84 1.00 held", "Ge -2.33 -1.68 2.46 held", "Ge -2.99 1.68 2.07 held", "O -1.84 0.10 2.16 held", "O -8.78 -0.10 2.16 held", "O -4.15 0.84 3.44 held", "O -2.33 -1.68 4.26 held", "Ge -4.15 0.84 5.28 held", "Ge -1.16 -0.84 5.51 held", "O -8.35 -0.69 5.39 held", "O -2.27 0.69 5.39 held", "O -2.33 -1.68 6.68 held", "O -4.14 0.83 7.28", "Ge -2.32 -1.69 8.67", "Ge -2.97 1.68 8.48", "O -1.87 0.14 8.59", "O -8.74 -0.15 8.55", "O -4.16 0.85 9.70", "O -2.29 -1.74 10.54", "Ge -4.13 0.82 11.49", "Ge -1.15 -0.87 11.87", "O -8.34 -0.78 11.88", "O -2.31 0.68 11.77", "O -2.30 -1.74 13.01", "O -6.47 -0.84 1.00 held", "Ge -0.00 -0.00 2.46 held", "Ge -5.31 0.00 2.07 held", "O -4.17 -1.58 2.16 held", "O -6.46 1.58 2.16 held", "O -6.47 -0.84 3.44 held", "O -0.00 -0.00 4.26 held", "Ge -6.47 -0.84 5.28 held", "Ge -3.49 -2.52 5.51 held", "O -6.03 0.99 5.39 held", "O -4.60 -0.99 5.39 held", "O -0.00 -0.00 6.68 held", "O -6.47 -0.85 7.29", "Ge 0.00 -0.01 8.67", "Ge -5.32 -0.02 8.48", "O -4.20 -1.55 8.59", "O -6.42 1.53 8.56", "O -6.48 -0.84 9.79", "O 0.02 -0.04 10.55", "Ge -6.45 -0.86 11.74", "Ge -3.48 -2.55 11.88", "O -5.95 0.95 11.85", "O -4.57 -0.96 11.75", "O -0.05 0.05 13.02", "N -6.32 -1.10 13.85", "C -5.55 -0.21 14.70", "C -6.09 1.01 15.12", "C -5.33 1.86 15.92", "C -4.04 1.49 16.31", "C -3.51 0.26 15.89", "C -4.26 -0.59 15.09", "H -5.87 -2.04 13.84", "H -7.29 -1.17 14.18", "H -7.09 1.30 14.78", "H -5.74 2.82 16.23", "H -3.44 2.16 16.95", "H -2.50 -0.04 16.20", "H -3.85 -1.54 14.74"]}, "run_times": ["rev-vdW-DF2 relaxation of a molecule in VASP, with the learned potential PET-MAD-S choosing the steps (14 atoms): 173 s on 32 vCPUs (AMD EPYC).", "single points of a molecule in VASP, in rev-vdW-DF2, optB88-vdW, BEEF-vdW (14 atoms): 214 s on 32 vCPUs (AMD EPYC).", "single points of a molecule in VASP, in r²SCAN+rVV10 (14 atoms): 139 s on 32 vCPUs (AMD EPYC).", "search over packings with the learned potential PET-MAD-S and D3, 12 runs (92 to 138 atoms): 357 to 1,033 s each on 32 vCPUs (AMD EPYC, Intel Xeon).", "rev-vdW-DF2 relaxation in VASP, with the learned potential PET-MAD-S choosing the steps, 18 runs (62 to 138 atoms): 335 to 1,102 s each on 32 vCPUs (AMD EPYC, Intel Xeon).", "single points in VASP, in rev-vdW-DF2, optB88-vdW, BEEF-vdW, 5 runs (62 to 138 atoms): 420 to 1,537 s each on 32 vCPUs (AMD EPYC, Intel Xeon).", "single points in VASP, in r²SCAN+rVV10, 6 runs (48 to 138 atoms): 752 to 1,883 s each on 32 vCPUs (AMD EPYC, Intel Xeon).", "single points in VASP, in rev-vdW-DF2, with spin, 3 runs (62 to 138 atoms): 405 to 814 s each on 32 vCPUs (AMD EPYC, Intel Xeon).", "search over packings with the learned potential PET-MAD-S and D3, 6 runs (58 to 62 atoms): 193 to 441 s each on 16 vCPUs (AMD EPYC, Intel Xeon).", "rev-vdW-DF2 relaxation in VASP, with the learned potential PET-MAD-S choosing the steps, 3 runs (48 atoms): 387 to 710 s each on 16 vCPUs (AMD EPYC).", "single points in VASP, in rev-vdW-DF2, optB88-vdW, BEEF-vdW (48 atoms): 1,382 s on 16 vCPUs (AMD EPYC)."]}